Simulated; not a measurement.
{"subject": "Diffusion of Hf along the Σ5 (210)[001] symmetric tilt boundary of Ir (fcc)", "series": ["Solutes and the host's own atoms diffusing along the Σ5 (210)[001] symmetric tilt boundary of Ir (fcc), in which the moving element changes", "Diffusion of Hf along grain boundaries of Ir (fcc), in which the boundary changes", "Diffusion of Hf along the Σ5 (210)[001] symmetric tilt boundary of metals, in which the host changes"], "method": "Plane-wave PAW r²SCAN, at a cutoff of 570 eV, with no spin–orbit coupling, zero-point energy, tunnelling or entropy. The periodic cell has 150 sites and one defect, 8.6 Å from its images. Its size is fixed, as are the atoms at its second boundary, 13.3 Å away. The perfect crystal's cell has 108 sites, and meshes that are about as dense. A learned potential proposed the defect's forms and the hops between them, some of several atoms at once, within about 4.5 Å of the boundary. An optimiser of ours then relaxed on r²SCAN's forces the forms that might be lowest, and the forms and saddles of the lowest routes, aiming at 0.03 eV/Å, on 5 k-points and with a Gaussian smearing of 0.25 eV. Those runs had no spin. It passed by those of the host's hops that the potential, corrected by the case's DFT results, put about 0.3 eV or more under their route's top. Hops in which atoms pass from site to site in a ring round the cell were left out. Each relaxed hop was traced from end to end, in steps that move no atom by more than about 1 Å, so a short one may have no points but its ends and its top. No frequencies were calculated. Each energy is a single point on 25 k-points, with a search for lower electronic states, extrapolated from a smearing of 0.15 eV. There the program solves a few k-points and interpolates to the rest, and the search's trials take a coarser mesh. The other methods are such single points on r²SCAN's deciding structures, on 25 k-points, scaled to their own volume of Ir: PBEsol (330 eV, lengths × 0.9959) and RPBE (330 eV, lengths × 1.011). Lengths, charges and moments are r²SCAN's. A route is a chain of hops that carries Hf on without end, at least partly along the named direction, and its migration barrier is its highest point over that defect's lowest form. A guest and its vacancy or extra atom travel together, within about half the cell's width, so routes on which they part are left out. Each activation energy counts from the lowest state in its own cell, so where the boundary binds the mover it can have a higher one than the crystal and still carry more. An activation energy adds the cost of forming that defect from the lowest state of Hf in the same cell, with the host's atoms taken from or given to the perfect crystal.", "known_errors": "In random cases without a gap, a second search, twice as hard and on another potential, changed the easiest direction's value by 0.03 eV on average (2% of the mean value), and by over 0.1 eV in 4 of 32, and the other direction's by 0.02 eV on average (1% of the mean value), and by over 0.1 eV in 3 of 32. In tests, mostly of metals' grain boundaries, a new search in a cell of about twice the area changed the easiest direction's value by 0.15 eV on average (8% of the mean value), and by over 0.1 eV in 7 of 12, and the other direction's by 0.13 eV on average (6% of the mean value), and by over 0.1 eV in 3 of 11. One ordered boundary or interface at 0 K isn't a real one, which is more disordered and has many routes.", "lab_check": "This sort missed its lab check, of activation energies in metals. Differences between guests in one metal were off by 0.41 eV, or 148% of their measured size. Differences between metals' self-diffusion were off by 0.50 eV, or 54% of their measured size. Most guests' measurements are of the triple product, which includes segregation, and were compared with the route's top over the guest in the perfect crystal. The median of three of our higher-energy boundaries stood for a polycrystal. Each was taken in its easiest direction, though a real polycrystal needs the harder ones too.", "clean_boundary": {"method": "r²SCAN", "crystal": "fcc", "sigma": 5, "disorientation_deg": 36.87, "energy_J_m2": 1.634, "excess_volume_A": 0.4, "work_of_separation_J_m2": 5.07, "roomiest_hole_radius_A": 2.25, "roomiest_hole_radius_in_the_bulk_A": 1.92, "repeat_in_coincidence_cells": 1, "found_by": "A search of 5,099 trials on interatomic potentials, ranked by the learned PET-MAD, varied the grains' slide, the boundary's number of atoms and its repeat, at the crystal's composition. r²SCAN relaxed the lowest candidates, and this is the lowest of those that ended soundly, or the simplest that ties with it."}, "doubts": ["Some of these results are doubtful; see the notes after them."], "in_the_perfect_crystal": [{"defect": "Hf on a site", "searched": {"PET-MAD": {"starts": 5, "forms": 1}, "r²SCAN": {"forms": 1}}, "forms": [{"form": "A", "Hf": {"neighbours_A": {"Ir": [2.74, 2.74, 2.74, 2.74, 2.74, 2.74, 2.74, 2.74, 2.74, 2.74, 2.74, 2.74]}, "next_atom_beyond_those_A": 3.84, "Voronoi_volume_A3": 14.6, "from_the_nearest_Ir_site_A": 0.0, "Bader_charge_e": 1.85}, "over_the_lowest_form_eV": {"r²SCAN": 0.0}}], "lowest_form_over_the_lowest_state_of_Hf_here_eV": {"r²SCAN": 0.0, "PBEsol": 0.0, "RPBE": 0.0}}, {"defect": "Hf in place of Ir, with one Ir vacancy", "searched": {"PET-MAD": {"starts": 20, "forms": 7, "paths": 13}, "r²SCAN": {"forms": 5, "paths": 2, "further_tops_looked_at": 1}}, "forms": [{"form": "A", "Hf": {"neighbours_A": {"Ir": [2.73, 2.73, 2.73, 2.73, 2.74, 2.75, 2.76, 2.76, 2.76, 2.76, 2.76, 2.81]}, "next_atom_beyond_those_A": 3.8, "Voronoi_volume_A3": 14.7, "from_the_nearest_Ir_site_A": 0.05, "Bader_charge_e": 1.87}, "emptiest_Ir_site_before_it_was_emptied": {"neighbours_A": {"Ir": [2.72, 2.72, 2.72, 2.72, 2.72, 2.72, 2.72, 2.72, 2.72, 2.72, 2.72, 2.72]}, "next_atom_beyond_those_A": 3.84, "Voronoi_volume_A3": 14.2}, "nearest_atom_to_that_site_now_A": 2.62, "Hf_to_that_A": 5.39, "over_the_lowest_form_eV": {"r²SCAN": 0.0}}, {"form": "B", "Hf": {"neighbours_A": {"Ir": [2.69, 2.69, 2.69, 2.69, 2.73, 2.74, 2.8, 2.8, 2.8, 2.8, 2.85]}, "next_atom_beyond_those_A": 3.69, "Voronoi_volume_A3": 16.1, "from_the_nearest_Ir_site_A": 0.15, "Bader_charge_e": 1.88}, "emptiest_Ir_site_before_it_was_emptied": {"neighbours_A": {"Ir": [2.72, 2.72, 2.72, 2.72, 2.72, 2.72, 2.72, 2.72, 2.72, 2.72, 2.72, 2.72]}, "next_atom_beyond_those_A": 3.84, "Voronoi_volume_A3": 14.2}, "nearest_atom_to_that_site_now_A": 2.57, "Hf_to_that_A": 2.57, "over_the_lowest_form_eV": {"r²SCAN": 0.14}}, {"form": "C", "Hf": {"neighbours_A": {"Ir": [2.74, 2.74, 2.74, 2.74, 2.74, 2.74, 2.74, 2.74, 2.75, 2.75, 2.76, 2.76]}, "next_atom_beyond_those_A": 3.83, "Voronoi_volume_A3": 14.6, "from_the_nearest_Ir_site_A": 0.01, "Bader_charge_e": 1.85}, "emptiest_Ir_site_before_it_was_emptied": {"neighbours_A": {"Ir": [2.72, 2.72, 2.72, 2.72, 2.72, 2.72, 2.72, 2.72, 2.72, 2.72, 2.72, 2.72]}, "next_atom_beyond_those_A": 3.84, "Voronoi_volume_A3": 14.2}, "nearest_atom_to_that_site_now_A": 2.67, "Hf_to_that_A": 4.7, "over_the_lowest_form_eV": {"r²SCAN": 0.26}}], "lowest_form_over_the_lowest_state_of_Hf_here_eV": {"r²SCAN": 1.5, "PBEsol": 1.75, "RPBE": 1.42}, "main_hops": [{"hop": 1, "between_forms": ["B", "B"], "atoms_that_move_A": [["Hf", 2.42]], "Hf_at_the_top": {"neighbours_A": {"Ir": [2.52, 2.52, 2.52, 2.53, 2.98, 2.98, 2.98, 2.99]}, "next_atom_beyond_those_A": 3.57, "Voronoi_volume_A3": 18.3, "Bader_charge_e": 1.9}, "top_over_its_two_ends_eV": {"r²SCAN": [1.69, 1.69]}, "top_over_the_lowest_form_eV": {"r²SCAN": 1.83}}, {"hop": 2, "between_forms": ["B", "C"], "atoms_that_move_A": [["Ir", 2.63]], "Ir_at_the_top": {"neighbours_A": {"Ir": [2.48, 2.49, 2.49, 2.51, 2.84, 2.93, 2.93, 2.99]}, "next_atom_beyond_those_A": 3.46, "Voronoi_volume_A3": 17.8, "Bader_charge_e": 0.04}, "top_over_its_two_ends_eV": {"r²SCAN": [2.55, 2.42]}, "top_over_the_lowest_form_eV": {"r²SCAN": 2.68}}], "lowest_route_in_any_direction": {"hops_in_a_repeat": 7, "repeat_A": 2.72, "highest_hop": 2, "migration_barrier_eV": {"r²SCAN": 2.68, "PBEsol": 2.78, "RPBE": 2.49}}}, {"defect": "Hf as an interstitial, or on a site beside an interstitial Ir atom", "not_calculated": "The learned potential put this defect's forms, and any routes that it found, over 1 eV above another's."}], "at_the_boundary": [{"defect": "Hf on a site", "searched": {"PET-MAD": {"starts": 26, "forms": 10}, "r²SCAN": {"forms": 1}}, "forms": [{"form": "A", "Hf": {"height_A": 0.03, "neighbours_A": {"Ir": [2.85, 2.85, 2.85, 2.85, 2.86, 2.87, 2.88, 2.88, 2.89, 2.89, 2.9, 2.91]}, "next_atom_beyond_those_A": 3.82, "Voronoi_volume_A3": 17.4, "from_the_nearest_Ir_site_A": 0.02, "Bader_charge_e": 1.92}, "over_the_lowest_form_eV": {"r²SCAN": 0.0}}], "lowest_form_over_the_lowest_state_of_Hf_here_eV": {"r²SCAN": 0.0, "PBEsol": 0.0, "RPBE": 0.0}}, {"defect": "Hf in place of Ir, with one Ir vacancy", "searched": {"PET-MAD": {"starts": 224, "forms": 230, "paths": 1056}, "r²SCAN": {"forms": 27, "paths": 22, "further_tops_looked_at": 31}}, "forms": [{"form": "A", "Hf": {"height_A": 0.03, "neighbours_A": {"Ir": [2.72, 2.72, 2.73]}, "next_atom_beyond_those_A": 3.09, "Voronoi_volume_A3": 20.4, "from_the_nearest_Ir_site_A": 1.2, "Bader_charge_e": 2.0}, "emptiest_Ir_site_before_it_was_emptied": {"height_A": 1.23, "neighbours_A": {"Ir": [2.41, 2.62, 2.62, 2.63, 2.64, 2.69, 2.69, 2.81, 2.87, 2.87]}, "next_atom_beyond_those_A": 3.68, "Voronoi_volume_A3": 15.0}, "nearest_atom_to_that_site_now_A": 1.21, "Hf_to_that_A": 1.21, "over_the_lowest_form_eV": {"r²SCAN": 0.0}}, {"form": "B", "Hf": {"height_A": 1.59, "neighbours_A": {"Ir": [2.71, 2.71, 2.73, 2.73, 2.79, 2.79, 2.95, 2.96, 2.98, 2.98]}, "next_atom_beyond_those_A": 3.31, "Voronoi_volume_A3": 17.9, "from_the_nearest_Ir_site_A": 0.32, "Bader_charge_e": 1.92}, "emptiest_Ir_site_before_it_was_emptied": {"height_A": 1.23, "neighbours_A": {"Ir": [2.41, 2.62, 2.62, 2.63, 2.64, 2.69, 2.69, 2.81, 2.87, 2.87]}, "next_atom_beyond_those_A": 3.68, "Voronoi_volume_A3": 15.0}, "nearest_atom_to_that_site_now_A": 2.19, "Hf_to_that_A": 2.48, "over_the_lowest_form_eV": {"r²SCAN": 0.77}}, {"form": "C", "Hf": {"height_A": 0.02, "neighbours_A": {"Ir": [2.81, 2.82, 2.84, 2.84, 2.86, 2.87, 2.89, 2.9, 2.91, 2.93, 2.94]}, "next_atom_beyond_those_A": 3.81, "Voronoi_volume_A3": 19.0, "from_the_nearest_Ir_site_A": 0.06, "Bader_charge_e": 1.93}, "emptiest_Ir_site_before_it_was_emptied": {"height_A": 1.84, "neighbours_A": {"Ir": [2.62, 2.69, 2.69, 2.74, 2.74, 2.74, 2.75, 2.77, 2.77, 2.8, 2.8]}, "next_atom_beyond_those_A": 3.74, "Voronoi_volume_A3": 15.5}, "nearest_atom_to_that_site_now_A": 2.6, "Hf_to_that_A": 2.74, "over_the_lowest_form_eV": {"r²SCAN": 1.17}}, {"form": "D", "Hf": {"height_A": 1.32, "neighbours_A": {"Ir": [2.68, 2.72, 2.73, 2.78, 2.83, 2.92, 2.95, 3.0, 3.18, 3.21, 3.22]}, "next_atom_beyond_those_A": 3.49, "Voronoi_volume_A3": 19.4, "from_the_nearest_Ir_site_A": 0.54, "Bader_charge_e": 1.95}, "emptiest_Ir_site_before_it_was_emptied": {"height_A": 0.02, "neighbours_A": {"Ir": [2.8, 2.8, 2.8, 2.8, 2.81, 2.83, 2.85, 2.85, 2.87, 2.87, 2.92, 2.94]}, "next_atom_beyond_those_A": 3.84, "Voronoi_volume_A3": 16.9}, "nearest_atom_to_that_site_now_A": 2.37, "Hf_to_that_A": 2.37, "over_the_lowest_form_eV": {"r²SCAN": 1.28}}, {"form": "E", "Hf": {"height_A": 1.53, "neighbours_A": {"Ir": [2.69, 2.71, 2.74, 2.77, 2.77, 2.81, 2.84, 2.84, 2.94, 2.99, 3.02]}, "next_atom_beyond_those_A": 3.36, "Voronoi_volume_A3": 16.8, "from_the_nearest_Ir_site_A": 0.32, "Bader_charge_e": 1.9}, "emptiest_Ir_site_before_it_was_emptied": {"height_A": 1.84, "neighbours_A": {"Ir": [2.62, 2.69, 2.69, 2.74, 2.74, 2.74, 2.75, 2.77, 2.77, 2.8, 2.8]}, "next_atom_beyond_those_A": 3.74, "Voronoi_volume_A3": 15.5}, "nearest_atom_to_that_site_now_A": 2.48, "Hf_to_that_A": 3.83, "over_the_lowest_form_eV": {"r²SCAN": 1.55}}, {"form": "F", "Hf": {"height_A": 1.0, "neighbours_A": {"Ir": [2.48, 2.71, 2.74, 2.75, 2.76, 2.77, 2.78, 2.84, 2.91, 3.0]}, "next_atom_beyond_those_A": 3.71, "Voronoi_volume_A3": 16.7, "from_the_nearest_Ir_site_A": 0.27, "Bader_charge_e": 1.87}, "emptiest_Ir_site_before_it_was_emptied": {"height_A": 2.75, "neighbours_A": {"Ir": [2.62, 2.62, 2.71, 2.71, 2.71, 2.72, 2.74, 2.74, 2.74, 2.74, 2.74, 2.92]}, "next_atom_beyond_those_A": 3.82, "Voronoi_volume_A3": 14.3}, "nearest_atom_to_that_site_now_A": 2.19, "Hf_to_that_A": 4.35, "over_the_lowest_form_eV": {"r²SCAN": 1.55}}, {"form": "G", "Hf": {"height_A": 1.15, "neighbours_A": {"Ir": [2.45, 2.67, 2.68, 2.69, 2.7, 2.71, 2.77, 2.79, 2.94, 2.96]}, "next_atom_beyond_those_A": 3.7, "Voronoi_volume_A3": 15.9, "from_the_nearest_Ir_site_A": 0.16, "Bader_charge_e": 1.83}, "emptiest_Ir_site_before_it_was_emptied": {"height_A": 1.17, "neighbours_A": {"Ir": [2.41, 2.62, 2.62, 2.62, 2.64, 2.69, 2.69, 2.83, 2.85, 2.85]}, "next_atom_beyond_those_A": 3.68, "Voronoi_volume_A3": 14.9}, "nearest_atom_to_that_site_now_A": 2.21, "Hf_to_that_A": 4.5, "over_the_lowest_form_eV": {"r²SCAN": 1.81}}, {"form": "H", "Hf": {"height_A": 1.19, "neighbours_A": {"Ir": [2.68, 2.7, 2.73, 2.77, 2.79, 3.02, 3.05, 3.07, 3.12, 3.24, 3.25, 3.3, 3.32]}, "next_atom_beyond_those_A": 3.55, "Voronoi_volume_A3": 18.5, "from_the_nearest_Ir_site_A": 0.67, "Bader_charge_e": 1.95}, "emptiest_Ir_site_before_it_was_emptied": {"height_A": 0.02, "neighbours_A": {"Ir": [2.8, 2.8, 2.8, 2.8, 2.81, 2.83, 2.85, 2.85, 2.87, 2.87, 2.92, 2.94]}, "next_atom_beyond_those_A": 3.84, "Voronoi_volume_A3": 16.9}, "nearest_atom_to_that_site_now_A": 1.79, "Hf_to_that_A": 2.31, "host_atoms_well_off_their_sites": 1, "over_the_lowest_form_eV": {"r²SCAN": 2.43}}, {"form": "I", "Hf": {"height_A": 1.23, "neighbours_A": {"Ir": [2.46, 2.61, 2.61, 2.68, 2.78, 2.8, 2.84, 2.92, 2.96, 3.24]}, "next_atom_beyond_those_A": 3.57, "Voronoi_volume_A3": 16.6, "from_the_nearest_Ir_site_A": 0.17, "Bader_charge_e": 1.83}, "emptiest_Ir_site_before_it_was_emptied": {"height_A": 1.23, "neighbours_A": {"Ir": [2.41, 2.62, 2.62, 2.63, 2.64, 2.69, 2.69, 2.81, 2.87, 2.87]}, "next_atom_beyond_those_A": 3.68, "Voronoi_volume_A3": 15.0}, "nearest_atom_to_that_site_now_A": 1.77, "Hf_to_that_A": 4.57, "host_atoms_well_off_their_sites": 1, "over_the_lowest_form_eV": {"r²SCAN": 2.43}}], "lowest_form_over_the_lowest_state_of_Hf_here_eV": {"r²SCAN": 0.59, "PBEsol": 0.62, "RPBE": 0.55}, "main_hops": [{"hop": 1, "between_forms": ["C", "D"], "atoms_that_move_A": [["Hf", 2.31]], "Hf_at_the_top": {"height_A": 0.48, "neighbours_A": {"Ir": [2.62, 2.63, 2.68, 2.76, 2.88, 2.93, 2.95, 3.19]}, "next_atom_beyond_those_A": 3.46, "Voronoi_volume_A3": 20.8, "Bader_charge_e": 1.95}, "top_over_its_two_ends_eV": {"r²SCAN": [0.81, 0.71]}, "top_over_the_lowest_form_eV": {"r²SCAN": 1.98}}, {"hop": 2, "between_forms": ["one that isn't listed", "one that isn't listed"], "atoms_that_move_A": [["Ir", 2.36]], "Ir_at_the_top": {"height_A": 1.89, "neighbours_A": {"Ir": [2.45, 2.52, 2.57, 2.57, 2.59]}, "next_atom_beyond_those_A": 3.0, "Voronoi_volume_A3": 17.6, "Bader_charge_e": 0.04}, "top_over_the_lowest_form_eV": {"r²SCAN": 2.38}}, {"hop": 3, "between_forms": ["H", "E"], "atoms_that_move_A": [["Ir", 1.9]], "Ir_at_the_top": {"height_A": 0.42, "neighbours_A": {"Ir": [2.53, 2.59, 2.59, 2.75, 2.77, 2.87, 2.88], "Hf": [2.98]}, "next_atom_beyond_those_A": 3.57, "Voronoi_volume_A3": 19.5, "Bader_charge_e": -0.09}, "top_over_its_two_ends_eV": {"r²SCAN": [-0.01, 0.87]}, "top_over_the_lowest_form_eV": {"r²SCAN": 2.42}}, {"hop": 4, "between_forms": ["one that isn't listed", "one that isn't listed"], "atoms_that_move_A": [["Ir", 2.27]], "Ir_at_the_top": {"height_A": 1.88, "neighbours_A": {"Ir": [2.48, 2.52, 2.54, 2.61, 2.62]}, "next_atom_beyond_those_A": 3.06, "Voronoi_volume_A3": 17.8, "Bader_charge_e": 0.02}, "top_over_the_lowest_form_eV": {"r²SCAN": 2.44}}, {"hop": 5, "between_forms": ["H", "D"], "atoms_that_move_A": [["Ir", 1.31]], "Ir_at_the_top": {"height_A": 0.84, "neighbours_A": {"Ir": [2.57, 2.57, 2.67, 2.75, 2.81, 2.86, 2.94]}, "next_atom_beyond_those_A": 3.29, "Voronoi_volume_A3": 18.9, "Bader_charge_e": -0.01}, "top_over_its_two_ends_eV": {"r²SCAN": [0.02, 1.17]}, "top_over_the_lowest_form_eV": {"r²SCAN": 2.45}}, {"hop": 6, "between_forms": ["I", "B"], "atoms_that_move_A": [["Hf", 2.32], ["Ir", 1.87]], "Hf_at_the_top": {"height_A": 1.32, "neighbours_A": {"Ir": [2.57, 2.58, 2.59, 2.63, 2.66, 2.67]}, "next_atom_beyond_those_A": 3.13, "Voronoi_volume_A3": 17.5, "Bader_charge_e": 1.84}, "top_over_its_two_ends_eV": {"r²SCAN": [0.31, 1.97]}, "top_over_the_lowest_form_eV": {"r²SCAN": 2.74}}, {"hop": 7, "between_forms": ["G", "F"], "atoms_that_move_A": [["Ir", 2.3]], "Ir_at_the_top": {"height_A": 1.93, "neighbours_A": {"Ir": [2.45, 2.53, 2.54, 2.57, 2.59, 2.84, 3.02]}, "next_atom_beyond_those_A": 3.13, "Voronoi_volume_A3": 17.3, "Bader_charge_e": 0.03}, "top_over_its_two_ends_eV": {"r²SCAN": [1.2, 1.46]}, "top_over_the_lowest_form_eV": {"r²SCAN": 3.01}}], "lowest_route_along_[001]": {"hops_in_a_repeat": 30, "repeat_A": {"[001]": 3.85, "[1-20]": 0.0}, "highest_hop": 5, "migration_barrier_eV": {"r²SCAN": 2.45, "PBEsol": 2.67, "RPBE": 2.26}}, "lowest_route_along_[1-20]": {"hops_in_a_repeat": 12, "repeat_A": {"[001]": 1.92, "[1-20]": 4.3}, "highest_hop": 7, "migration_barrier_eV": {"r²SCAN": 3.01, "PBEsol": 3.25, "RPBE": 2.86}}}, {"defect": "Hf as an interstitial, or on a site beside an interstitial Ir atom", "searched": {"PET-MAD": {"starts": 148, "forms": 56, "paths": 1111}, "r²SCAN": {"forms": 8, "paths": 8, "further_tops_looked_at": 5}}, "forms": [{"form": "A", "Hf": {"height_A": 0.03, "neighbours_A": {"Ir": [2.8, 2.8, 2.87, 2.87, 2.87, 2.87, 2.88, 2.88, 2.89, 2.89, 2.97, 2.98]}, "next_atom_beyond_those_A": 3.69, "Voronoi_volume_A3": 17.5, "from_the_nearest_Ir_site_A": 0.02, "Bader_charge_e": 1.94}, "Ir_atom_farthest_off_a_site": {"height_A": 0.04, "neighbours_A": {"Ir": [2.4, 2.4, 2.52, 2.52, 2.53, 2.53, 2.63, 2.72, 2.72]}, "next_atom_beyond_those_A": 3.23, "Voronoi_volume_A3": 13.1, "from_the_nearest_Ir_site_A": 2.11}, "Hf_to_that_A": 4.62, "host_atoms_well_off_their_sites": 1, "over_the_lowest_form_eV": {"r²SCAN": 0.0}}, {"form": "B", "Hf": {"height_A": 0.03, "neighbours_A": {"Ir": [2.8, 2.82, 2.84, 2.85, 2.86, 2.87, 2.92, 2.92, 2.95, 2.95, 2.99, 3.01, 3.01]}, "next_atom_beyond_those_A": 3.75, "Voronoi_volume_A3": 17.5, "from_the_nearest_Ir_site_A": 0.08, "Bader_charge_e": 1.93}, "Ir_atom_farthest_off_a_site": {"height_A": 0.11, "neighbours_A": {"Ir": [2.4, 2.44, 2.51, 2.52, 2.54, 2.56, 2.59, 2.77], "Hf": [2.82]}, "next_atom_beyond_those_A": 3.05, "Voronoi_volume_A3": 13.2, "from_the_nearest_Ir_site_A": 2.11}, "Hf_to_that_A": 2.82, "host_atoms_well_off_their_sites": 1, "over_the_lowest_form_eV": {"r²SCAN": 0.11}}, {"form": "C", "Hf": {"height_A": 1.16, "neighbours_A": {"Ir": [2.52, 2.57, 2.58, 2.61, 2.73, 2.76, 2.84, 2.84, 2.89, 3.08]}, "next_atom_beyond_those_A": 3.24, "Voronoi_volume_A3": 15.7, "from_the_nearest_Ir_site_A": 0.35, "Bader_charge_e": 1.84}, "Ir_atom_farthest_off_a_site": {"height_A": 0.12, "neighbours_A": {"Ir": [2.39, 2.42, 2.52, 2.57, 2.62, 2.62, 2.78, 2.85, 3.01], "Hf": [2.57]}, "next_atom_beyond_those_A": 3.4, "Voronoi_volume_A3": 13.5, "from_the_nearest_Ir_site_A": 2.07}, "Hf_to_that_A": 2.57, "host_atoms_well_off_their_sites": 1, "over_the_lowest_form_eV": {"r²SCAN": 1.15}}, {"form": "D", "Hf": {"height_A": 0.06, "neighbours_A": {"Ir": [2.5, 2.51, 2.53, 2.54, 2.55, 2.58, 2.59, 2.9, 2.94, 2.99, 3.06]}, "next_atom_beyond_those_A": 4.01, "Voronoi_volume_A3": 13.8, "from_the_nearest_Ir_site_A": 2.18, "Bader_charge_e": 1.69}, "over_the_lowest_form_eV": {"r²SCAN": 2.47}}], "lowest_form_over_the_lowest_state_of_Hf_here_eV": {"r²SCAN": 1.75, "PBEsol": 1.78, "RPBE": 1.56}, "main_hops": [{"hop": 1, "between_forms": ["one that isn't listed", "D"], "atoms_that_move_A": [["Ir", 0.44]], "Ir_at_the_top": {"height_A": 0.06, "neighbours_A": {"Hf": [2.56], "Ir": [2.59, 2.61, 2.64, 2.67, 2.9, 2.91, 2.94, 3.0, 3.1, 3.14]}, "next_atom_beyond_those_A": 3.28, "Voronoi_volume_A3": 16.4, "Bader_charge_e": -0.22}, "top_over_the_lowest_form_eV": {"r²SCAN": 2.48}}, {"hop": 2, "between_forms": ["C", "D"], "atoms_that_move_A": [["Ir", 2.18], ["Hf", 2.01]], "Hf_at_the_top": {"height_A": 0.47, "neighbours_A": {"Ir": [2.44, 2.57, 2.58, 2.6, 2.64, 2.68, 2.69, 2.84, 2.91]}, "next_atom_beyond_those_A": 3.13, "Voronoi_volume_A3": 14.7, "Bader_charge_e": 1.75}, "top_over_its_two_ends_eV": {"r²SCAN": [1.39, 0.08]}, "top_over_the_lowest_form_eV": {"r²SCAN": 2.55}}, {"hop": 3, "between_forms": ["C", "B"], "atoms_that_move_A": [["Ir", 2.66], ["Hf", 2.62], ["Ir", 2.32]], "Hf_at_the_top": {"height_A": 0.03, "neighbours_A": {"Ir": [2.47, 2.49, 2.49, 2.59, 2.6, 2.84, 2.84, 2.86, 2.87]}, "next_atom_beyond_those_A": 3.43, "Voronoi_volume_A3": 15.5, "Bader_charge_e": 1.77}, "top_over_its_two_ends_eV": {"r²SCAN": [1.86, 2.91]}, "top_over_the_lowest_form_eV": {"r²SCAN": 3.01}}], "lowest_route_along_[001]": {"hops_in_a_repeat": 6, "repeat_A": {"[001]": 3.85, "[1-20]": 0.0}, "highest_hop": 2, "migration_barrier_eV": {"r²SCAN": 2.55, "PBEsol": 2.61, "RPBE": 2.45}}, "lowest_route_along_[1-20]": {"hops_in_a_repeat": 4, "repeat_A": {"[001]": 1.92, "[1-20]": 4.3}, "highest_hop": 3, "migration_barrier_eV": {"r²SCAN": 3.01, "PBEsol": 3.1, "RPBE": 2.85}}}], "result": {"in the perfect crystal": {"carried_in_r²SCAN_by": "Hf in place of Ir, with one Ir vacancy", "activation_energy_eV": {"r²SCAN": 4.18, "PBEsol": 4.53, "RPBE": 3.91}}, "along [001]": {"carried_in_r²SCAN_by": "Hf in place of Ir, with one Ir vacancy", "activation_energy_eV": {"r²SCAN": 3.04, "PBEsol": 3.28, "RPBE": 2.81}}, "along [1-20]": {"carried_in_r²SCAN_by": "Hf in place of Ir, with one Ir vacancy", "activation_energy_eV": {"r²SCAN": 3.6, "PBEsol": 3.87, "RPBE": 3.4}}, "segregation_energy_eV_negative_if_bound": {"r²SCAN": -0.79, "PBEsol": -0.89, "RPBE": -0.81}, "easiest_top_over_the_lowest_state_in_the_perfect_crystal_eV": {"r²SCAN": 2.25, "PBEsol": 2.4, "RPBE": 2.0}, "easiest_direction_less_the_perfect_crystal_eV": {"r²SCAN": -1.15, "PBEsol": -1.25, "RPBE": -1.1}, "agreement": "The methods agree on the sign. In r²SCAN, PBEsol and RPBE the activation energy is lower along the boundary. They span 0.15 eV, or 12% of the largest.", "with_the_segregation_energy_counted": {"about": "That difference plus the segregation energy is the change in the activation energy of the flux of Hf, while it's dilute and in equilibrium with the perfect crystal. A strongly bound one soon fills its sites, and then gains less.", "easiest_direction_less_the_perfect_crystal_eV": {"r²SCAN": -1.93, "PBEsol": -2.13, "RPBE": -1.91}, "agreement": "The methods agree on the sign. In r²SCAN, PBEsol and RPBE that flux has a lower activation energy along the boundary. They span 0.22 eV, or 10% of the largest."}, "log10_rates": {"about": "The common logarithm of (kT/h) exp(−E/kT), per second, with that activation energy as E. The prefactor is assumed, and entropies and correlation are left out, so it may be off by a few powers of ten.", "at_100_C": {"easiest direction": {"r²SCAN": -28.2, "PBEsol": -31.4, "RPBE": -25.1, "spread": 6.3}, "perfect crystal": {"r²SCAN": -43.6, "PBEsol": -48.3, "RPBE": -39.9, "spread": 8.4}}, "at_400_C": {"easiest direction": {"r²SCAN": -9.6, "PBEsol": -11.4, "RPBE": -7.9, "spread": 3.5}, "perfect crystal": {"r²SCAN": -18.1, "PBEsol": -20.8, "RPBE": -16.1, "spread": 4.7}}}}, "structures": {"of": "Hf in place of Ir, with one Ir vacancy, at the boundary, relaxed in r²SCAN", "cell_A": [[9.6125, 4.2988, 0.0], [0.0, 8.5976, 0.0], [0.0, 0.0, 26.6006]], "boundary_at_z_A": 13.3, "symbols": "Ir Ir Ir Ir Ir Ir Ir Ir Ir Ir Ir Ir Ir Ir Ir Ir Ir Ir Ir Ir Ir Ir Ir Ir Ir Ir Ir Ir Ir Ir Ir Ir Ir Ir Ir Ir Ir Ir Ir Ir Ir Ir Ir Ir Ir Ir Ir Ir Ir Ir Ir Ir Ir Ir Ir Ir Ir Ir Ir Ir Ir Ir Ir Ir Ir Ir Ir Ir Ir Ir Ir Ir Ir Ir Ir Ir Ir Ir Ir Ir Ir Ir Ir Ir Ir Ir Ir Ir Ir Ir Ir Ir Ir Ir Ir Ir Ir Ir Ir Ir Ir Ir Ir Ir Ir Ir Ir Ir Ir Ir Ir Ir Ir Ir Ir Ir Ir Ir Ir Ir Ir Ir Ir Ir Ir Ir Ir Ir Ir Ir Ir Ir Ir Ir Ir Ir Ir Ir Ir Ir Ir Ir Ir Ir Ir Ir Ir Ir Hf", "lowest_form_A": [[3.84, 0.48, 1.17], [3.84, 3.02, 1.84], [3.84, 3.0, 24.7], [3.84, 0.45, 25.37], [1.92, 2.21, 26.58], [5.77, 4.78, 1.17], [5.77, 7.32, 1.84], [5.77, 7.3, 24.7], [5.77, 4.75, 25.37], [3.84, 6.51, 26.58], [7.69, 9.08, 1.17], [7.69, 11.62, 1.84], [7.69, 11.59, 24.7], [7.69, 9.05, 25.37], [5.77, 10.81, 26.58], [9.61, 4.78, 1.17], [9.61, 7.32, 1.84], [9.61, 7.3, 24.7], [9.61, 4.75, 25.37], [7.69, 6.51, 26.58], [11.54, 9.08, 1.17], [11.54, 11.62, 1.84], [11.54, 11.59, 24.7], [11.54, 9.05, 25.37], [9.61, 10.81, 26.58], [1.92, 1.3, 2.76], [1.92, 3.86, 3.65], [3.84, 2.16, 4.47], [1.92, 0.44, 5.34], [1.92, 3.02, 6.26], [3.84, 1.31, 7.03], [3.84, 3.89, 7.96], [1.92, 2.19, 8.86], [3.83, 0.48, 9.62], [3.79, 3.04, 10.61], [1.92, 1.32, 11.42], [3.98, 2.03, 13.27], [1.92, 1.31, 15.12], [3.79, 3.02, 15.93], [3.83, 0.46, 16.92], [1.92, 2.17, 17.68], [3.84, 3.87, 18.58], [3.84, 1.29, 19.51], [1.92, 3.0, 20.28], [1.92, 0.42, 21.2], [3.84, 2.14, 22.07], [1.92, 3.83, 22.89], [1.92, 1.27, 23.78], [3.84, 5.6, 2.76], [3.84, 8.16, 3.66], [5.77, 6.46, 4.47], [3.85, 4.73, 5.35], [3.85, 7.31, 6.25], [5.78, 5.61, 7.04], [5.76, 8.19, 7.93], [3.84, 6.46, 8.82], [5.76, 4.76, 9.61], [5.78, 7.33, 10.49], [3.84, 5.59, 11.45], [3.88, 8.15, 12.06], [5.79, 6.4, 13.27], [3.88, 8.14, 14.48], [3.84, 5.58, 15.09], [5.78, 7.31, 16.05], [5.76, 4.74, 16.92], [3.84, 6.44, 17.72], [5.76, 8.17, 18.61], [5.78, 5.59, 19.5], [3.85, 7.29, 20.28], [3.85, 4.71, 21.19], [5.77, 6.43, 22.07], [3.84, 8.13, 22.88], [3.84, 5.57, 23.77], [5.77, 9.9, 2.76], [5.77, 12.46, 3.65], [7.69, 10.76, 4.47], [5.76, 9.03, 5.34], [5.76, 11.62, 6.24], [7.68, 9.91, 7.04], [7.69, 12.49, 7.93], [5.76, 10.77, 8.79], [7.7, 9.06, 9.61], [7.68, 11.62, 10.49], [5.78, 9.9, 11.38], [5.77, 12.44, 12.07], [7.67, 10.7, 13.27], [5.77, 12.42, 14.47], [5.78, 9.89, 15.16], [7.68, 11.61, 16.05], [7.7, 9.04, 16.92], [5.76, 10.75, 17.75], [7.7, 12.47, 18.61], [7.68, 9.89, 19.5], [5.76, 11.6, 20.3], [5.76, 9.01, 21.2], [7.69, 10.73, 22.07], [5.77, 12.44, 22.89], [5.77, 9.88, 23.78], [7.69, 5.6, 2.76], [7.69, 8.16, 3.65], [9.61, 6.46, 4.47], [7.69, 4.73, 5.34], [7.7, 7.32, 6.24], [9.62, 5.61, 7.03], [9.62, 8.19, 7.96], [7.7, 6.47, 8.8], [9.62, 4.78, 9.62], [9.67, 7.34, 10.61], [7.68, 5.6, 11.38], [7.69, 8.14, 12.07], [9.48, 6.33, 13.27], [7.69, 8.13, 14.47], [7.68, 5.59, 15.16], [9.67, 7.32, 15.93], [9.63, 4.76, 16.92], [7.7, 6.45, 17.75], [9.62, 8.17, 18.59], [9.62, 5.59, 19.51], [7.7, 7.3, 20.3], [7.69, 4.71, 21.2], [9.61, 6.44, 22.07], [7.69, 8.14, 22.89], [7.69, 5.58, 23.78], [9.61, 9.9, 2.76], [9.61, 12.46, 3.66], [11.54, 10.75, 4.49], [9.61, 9.03, 5.35], [9.61, 11.61, 6.25], [11.54, 9.9, 7.06], [11.54, 12.49, 7.94], [9.62, 10.76, 8.82], [11.54, 9.05, 9.7], [11.54, 11.6, 10.54], [9.62, 9.89, 11.45], [9.58, 12.45, 12.06], [11.54, 10.83, 13.27], [9.58, 12.43, 14.47], [9.62, 9.88, 15.09], [11.54, 11.58, 16.0], [11.54, 9.04, 16.84], [9.62, 10.74, 17.72], [11.54, 12.47, 18.6], [11.54, 9.88, 19.48], [9.61, 11.59, 20.29], [9.61, 9.01, 21.19], [11.54, 10.73, 22.05], [9.61, 12.43, 22.88], [9.61, 9.87, 23.78], [1.92, 3.8, 13.27]], "top_of_the_easiest_route_A": [[3.84, 0.48, 1.17], [3.84, 3.02, 1.84], [3.84, 3.0, 24.7], [3.84, 0.45, 25.37], [1.92, 2.21, 26.58], [5.77, 4.78, 1.17], [5.77, 7.32, 1.84], [5.77, 7.3, 24.7], [5.77, 4.75, 25.37], [3.84, 6.51, 26.58], [7.69, 9.08, 1.17], [7.69, 11.62, 1.84], [7.69, 11.59, 24.7], [7.69, 9.05, 25.37], [5.77, 10.81, 26.58], [9.61, 4.78, 1.17], [9.61, 7.32, 1.84], [9.61, 7.3, 24.7], [9.61, 4.75, 25.37], [7.69, 6.51, 26.58], [11.54, 9.08, 1.17], [11.54, 11.62, 1.84], [11.54, 11.59, 24.7], [11.54, 9.05, 25.37], [9.61, 10.81, 26.58], [1.92, 1.31, 2.75], [1.92, 3.88, 3.65], [3.84, 2.18, 4.45], [1.92, 0.47, 5.34], [1.92, 3.06, 6.23], [3.84, 1.36, 7.02], [3.84, 3.95, 7.91], [1.92, 2.24, 8.79], [3.84, 0.56, 9.64], [3.85, 3.12, 10.53], [1.91, 1.37, 11.44], [1.91, 3.91, 12.09], [1.9, 3.9, 14.46], [3.85, 2.8, 15.9], [3.85, 0.36, 16.91], [1.93, 2.07, 17.7], [3.85, 3.8, 18.63], [3.84, 1.24, 19.5], [1.92, 2.95, 20.3], [1.92, 0.38, 21.21], [3.85, 2.11, 22.09], [1.92, 3.81, 22.88], [1.92, 1.26, 23.79], [3.84, 5.61, 2.75], [3.84, 8.18, 3.65], [5.77, 6.48, 4.46], [3.84, 4.76, 5.34], [3.84, 7.36, 6.24], [5.77, 5.66, 7.01], [5.76, 8.25, 7.93], [3.84, 6.53, 8.81], [5.76, 4.83, 9.59], [5.74, 7.39, 10.53], [3.85, 5.66, 11.42], [3.84, 8.34, 12.17], [5.81, 6.34, 13.32], [3.88, 7.82, 14.53], [3.86, 5.4, 15.21], [5.8, 7.22, 16.1], [5.79, 4.68, 16.96], [3.84, 6.36, 17.76], [5.77, 8.11, 18.63], [5.77, 5.53, 19.54], [3.85, 7.26, 20.31], [3.85, 4.67, 21.21], [5.77, 6.41, 22.09], [3.85, 8.11, 22.9], [3.85, 5.56, 23.78], [5.77, 9.91, 2.75], [5.77, 12.48, 3.64], [7.69, 10.78, 4.45], [5.77, 9.06, 5.34], [5.77, 11.66, 6.22], [7.69, 9.96, 7.01], [7.69, 12.54, 7.93], [5.76, 10.83, 8.8], [7.67, 9.13, 9.6], [7.7, 11.68, 10.49], [5.76, 9.99, 11.42], [5.79, 12.54, 12.07], [7.74, 10.75, 13.23], [5.8, 12.37, 14.48], [5.4, 9.86, 14.14], [7.66, 11.51, 16.09], [7.67, 8.99, 16.94], [5.75, 10.67, 17.74], [7.7, 12.4, 18.64], [7.69, 9.84, 19.53], [5.77, 11.55, 20.31], [5.77, 8.98, 21.21], [7.69, 10.71, 22.1], [5.77, 12.41, 22.88], [5.77, 9.86, 23.79], [7.69, 5.61, 2.75], [7.69, 8.18, 3.65], [9.61, 6.48, 4.46], [7.69, 4.77, 5.33], [7.69, 7.36, 6.24], [9.61, 5.66, 7.02], [9.6, 8.24, 7.93], [7.68, 6.53, 8.79], [9.61, 4.83, 9.6], [9.6, 7.38, 10.5], [7.69, 5.67, 11.39], [7.68, 8.25, 12.07], [9.46, 6.47, 13.27], [7.62, 8.09, 14.5], [7.7, 5.54, 15.16], [9.65, 7.2, 15.99], [9.63, 4.68, 16.92], [7.72, 6.37, 17.77], [9.61, 8.1, 18.62], [9.62, 5.54, 19.52], [7.69, 7.25, 20.3], [7.7, 4.68, 21.22], [9.61, 6.41, 22.09], [7.69, 8.11, 22.9], [7.69, 5.56, 23.79], [9.61, 9.91, 2.75], [9.61, 12.48, 3.65], [11.53, 10.78, 4.46], [9.61, 9.06, 5.33], [9.61, 11.66, 6.24], [11.53, 9.95, 7.01], [11.54, 12.55, 7.94], [9.62, 10.83, 8.79], [11.54, 9.13, 9.6], [11.56, 11.7, 10.54], [9.62, 9.96, 11.39], [9.62, 12.53, 12.08], [11.51, 10.77, 13.29], [9.55, 12.34, 14.5], [9.55, 9.84, 15.17], [11.51, 11.53, 16.05], [11.54, 8.93, 16.96], [9.61, 10.67, 17.77], [11.55, 12.42, 18.61], [11.54, 9.83, 19.54], [9.63, 11.55, 20.3], [9.61, 8.98, 21.21], [11.54, 10.71, 22.09], [9.62, 12.41, 22.9], [9.61, 9.86, 23.79], [2.1, 1.21, 14.47]]}, "notes_on_the_results": {"doubts": ["For Hf as an interstitial, or on a site beside an interstitial Ir atom, at the boundary: its highest hop along [1-20] moves 3 atoms at once, by 7.6 Å in all, in a cell only 8.6 Å wide, so its barrier may depend on that width."]}, "run_times": ["search for forms and paths on the learned potential PET-MAD, 25 runs (107 to 151 atoms): 2 to 3,578 s each on 8 vCPUs (AMD EPYC, Intel Xeon).", "search for forms and paths on the learned potential PET-MAD, 2 runs (149 to 151 atoms): 5,608 to 5,862 s each on 16 vCPUs (AMD EPYC, Intel Xeon).", "force constants on the learned potential PET-MAD, from which DFT's optimiser starts, 26 runs (149 to 151 atoms): 41 to 264 s each on 8 vCPUs (AMD EPYC, Intel Xeon).", "r²SCAN relaxations of forms, paths and saddles in the DFT code, 34 runs (149 to 151 atoms): 16 to 215 s each on one H100.", "r²SCAN single point, with a search for lower electronic states, in the DFT code, 30 runs (107 to 151 atoms): 42 to 98 s each on one H100.", "PBEsol stresses of the perfect crystal, for its lattice, in the DFT code (1 atoms): 5 s on 16 vCPUs (AMD EPYC).", "PBEsol single point, with a search for lower electronic states, in the DFT code, 8 runs (149 to 151 atoms): 23 to 33 s each on one H100.", "RPBE stresses of the perfect crystal, for its lattice, in the DFT code (1 atoms): 5 s on 16 vCPUs (AMD EPYC).", "RPBE single point, with a search for lower electronic states, in the DFT code, 8 runs (149 to 151 atoms): 26 to 36 s each on one H100.", "r²SCAN single point, with a search for lower electronic states, in the DFT code, 2 runs (108 to 150 atoms): 49 to 64 s each on one H200.", "PBEsol single point, with a search for lower electronic states, in the DFT code (150 atoms): 23 s on one H200.", "RPBE single point, with a search for lower electronic states, in the DFT code (150 atoms): 28 s on one H200.", "r²SCAN relaxations of forms, paths and saddles in the DFT code, 7 runs (107 to 108 atoms): 373 to 925 s each on 8 vCPUs (AMD EPYC 9755).", "PBEsol single point, with a search for lower electronic states, in the DFT code, 4 runs (107 to 108 atoms): 214 to 253 s each on 8 vCPUs (AMD EPYC, AMD EPYC 9755).", "RPBE single point, with a search for lower electronic states, in the DFT code, 4 runs (107 to 108 atoms): 219 to 346 s each on 8 vCPUs (AMD EPYC, AMD EPYC 9755)."]}